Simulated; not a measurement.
{"formula": "Bi3ZrNbO9", "space_group": "P2_1", "property": "band gap", "method": {"name": "HSE06, without phonons or spin–orbit coupling, but for the values that name the coupling", "program": "dft"}, "notes": ["HSE06's band edges were sought on its k-mesh, at points where the ground state's bands lie at or near their edges, and where its own levels pointed to a narrower gap. So a place that symmetry doesn't fix is usually taken from those bands, and is only rough.", "The change that spin–orbit coupling makes to the gap is from HSE06 made self-consistent with it.", "Coordinates of k are in the reciprocal axes of the conventional cell."], "structure": {"cell": {"a": 5.5, "b": 5.569, "c": 13.308, "beta": 101.78}, "sites": [["Bi", "2a", 0.0132, 0, 0.095], ["Bi", "2a", 0.2584, 0.0152, 0.4969], ["Bi", "2a", 0.4248, 0.9689, 0.9002], ["Zr", "2a", 0.3341, 0.5731, 0.6727], ["Nb", "2a", 0.161, 0.5743, 0.3253], ["O", "2a", 0.0227, 0.5733, 0.1883], ["O", "2a", 0.0187, 0.8117, 0.6253], ["O", "2a", 0.0905, 0.2978, 0.6253], ["O", "2a", 0.2269, 0.7754, 0.9984], ["O", "2a", 0.2618, 0.2717, 1.0003], ["O", "2a", 0.3358, 0.6021, 0.8212], ["O", "2a", 0.338, 0.618, 0.5023], ["O", "2a", 0.3464, 0.89, 0.332], ["O", "2a", 0.467, 0.4039, 0.3306]], "relaxed_in": "r²SCAN", "starting_structure": "a guess, made by putting other elements into another crystal's structure, and relaxing or resizing it with learned potentials"}, "values": {"band_gap_eV": 4.09, "gap_type": "indirect", "valence_top_at": "near k = (0.5, 0.34, 0)", "conduction_bottom_at": "zone-boundary point k = (0, 0, 0.5)", "least_direct_gap_eV": 4.26, "least_direct_gap_at": "zone-boundary point k = (0, 0, 0.5)", "band_gap_with_spin_orbit_eV": 3.64, "least_direct_gap_with_spin_orbit_eV": 3.8}, "ground_state": {"method": "r²SCAN", "program": "dft", "energy_above_hull_meV_per_atom": 5, "band_gap_eV": 3.31, "band_gap_with_spin_orbit_eV": 2.86, "magnetic_order": "none"}, "notes_on_the_results": {"on_the_method": {"known_error": "In our tests on 35 oxides of early transition metals to which it gave over 4 eV, HSE06's gap was always wider than the measured one, mostly an edge of absorption, by 1.0 eV on average."}}, "run_times": {"this_property": ["HSE06 single point with band energies, 2 runs (28 atoms): 69 s (12 k-points, bands at 4 k-points) and 81 s (18 k-points, bands at 8 k-points) on 16 vCPUs (AMD EPYC).", "HSE06+SOC single point with band energies (28 atoms, 12 k-points, bands at 4 k-points): 5.1 min on 32 vCPUs (AMD EPYC).", "Together these used 3.4 vCPU-hours."]}}